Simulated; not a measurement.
{"property": "how strain changes a point defect's energies", "host": "zinc-blende InP", "formula": "InP", "defect": "As on a site of In", "symbol": "As_In", "method": "Plane-wave PAW DFT, in a supercell of 256 sites with one k-point away from Γ, Gaussian smearing of 0.01 eV and no symmetry, at 0 K and without vibrations, dispersion or spin–orbit coupling. Each charge starts from its own lowest site, structure and spin, which a search of many sites, rebonded shapes and random moves had found in r²SCAN and HSE06, without strain and with an older build. HSE06 relaxed the atoms to 0.005 eV/Å without strain, and to 0.01 at each strain of the series. DD-r²SCAN and r²SCAN each moved the atoms again, without strain. Each method has its own lattice and elastic constants, and its cutoff's middle is 390 eV in HSE06, 450 eV in DD-r²SCAN and 450 eV in r²SCAN. DD-r²SCAN is a dielectric-dependent global hybrid on r²SCAN, whose 10.3% of exact exchange is the inverse of r²SCAN's optical permittivity. Each relaxed cell was searched for lower electronic states, with an open shell's net spin held. A strained one starts from the unstrained structure and magnetic order, so another form may come lower under strain. Dipoles come from the stress less the perfect supercell's, averaged over the defect's own symmetry. Charged formation energies have Kumagai and Oba's correction, with r²SCAN's static permittivity and its slope in the strain. Their dipoles take the band edge's own slope, in place of the program's estimated offset.", "known_error": "Against measurements, and as a share of their mean size, HSE06 missed the volumes of 12 dopants in Si, Ge, GaAs and diamond by 20% on average, the pressure shifts of 16 levels in Si, Ge, GaAs and InP by 19%, and the traceless dipoles of 6 defects in Si and diamond by 26%, with every clear sign right. Most of those levels' shifts are largely the band's own. No other host was checked, and so no oxide or nitride.", "definitions": "Strain and stress are positive in tension. The conventional cell's a lies along x and its b in the plane of x and y, and tensors are listed as xx, yy, zz, yz, xz and xy. The elastic dipole is minus the formation energy's slope in the strain, with the atoms' chemical potentials fixed. The relaxation volume is that energy's slope in the pressure, where 1 Å³ is 6.24 meV/GPa. It's the crystal's change of volume at a fixed number of sites. An atom's listed neighbours are only its nearest, and may leave out bonds that are over about a tenth longer. A charged defect's values depend on where its electrons go, and have the Fermi level tied to the valence band's top unless they name the conduction band. Where a strain splits either edge, dipoles and slopes take its mean, while the series takes the highest valence state and the lowest conduction one. Under biaxial strain the crystal is a film on the named plane with a free face, and under uniaxial stress a bar along the named direction with free sides, both by linear elasticity.", "notes": [], "host_crystal": {"space_group": "F-43m", "a_b_c_Å": {"HSE06": [5.902, 5.902, 5.902], "DD-r²SCAN": [5.892, 5.892, 5.892], "r²SCAN": [5.907, 5.907, 5.907]}, "volume_per_atom_Å3": {"HSE06": 25.7, "DD-r²SCAN": 25.57, "r²SCAN": 25.76}, "bulk_modulus_GPa": {"HSE06": 69, "DD-r²SCAN": 71, "r²SCAN": 68}, "elastic_constants_in_HSE06_GPa": {"C11": 100, "C12": 54, "C44": 47}, "band_gap_eV": {"HSE06": 1.36, "DD-r²SCAN": 1.53, "r²SCAN": 1.03}, "gap_under_pressure_meV_per_GPa": {"HSE06": 88.5, "DD-r²SCAN": 87.7, "r²SCAN": 85.5}, "dipole_to_add_per_unit_charge_for_the_conduction_band_in_HSE06_eV": [6.1, 6.1, 6.1, 0.0, 0.0, 0.0]}, "states": [{"charge": 2, "net_spin_μB": 0, "structure_in_HSE06": {"point_group_within_0.04_Å": "-43m", "in_words": "One As has 4 P at 2.37 Å, and lies on a site of In, which in the perfect crystal has 4 neighbours at a mean 2.56 Å.", "nearest_atoms_Å": ["As 0.00 0.00 0.00", "P -1.37 1.37 1.37", "P 1.37 1.37 -1.37", "P -1.37 -1.37 -1.37", "P 1.37 -1.37 1.37"]}, "Bader_charges_and_volumes_in_HSE06": "As +0.29 e and 21.0 Å³; the perfect host's In +0.99 e and 21.4 Å³; the perfect host's P -0.99 e and 30.0 Å³", "elastic_dipole_eV": {"HSE06": [-2.2, -2.2, -2.2, 0.0, 0.0, 0.0], "DD-r²SCAN": [-2.2, -2.2, -2.2, 0.0, 0.0, 0.0], "r²SCAN": [-1.8, -1.8, -1.8, 0.0, 0.0, 0.0]}, "relaxation_volume_Å3": {"HSE06": -5.0, "DD-r²SCAN": -4.9, "r²SCAN": -4.3}, "relaxation_volume_with_the_Fermi_level_at_the_conduction_band_Å3": {"HSE06": 23.4, "DD-r²SCAN": 23.2, "r²SCAN": 23.1}, "slopes_of_the_formation_energy": {"meV_per_%_of_biaxial_strain": {"(0 0 1)": {"HSE06": 20, "DD-r²SCAN": 20, "r²SCAN": 17}}, "meV_per_%_of_strain_under_uniaxial_stress": {"[1 1 0]": {"HSE06": 10, "DD-r²SCAN": 10, "r²SCAN": 8}}}}, {"charge": 1, "net_spin_μB": 1, "structure_in_HSE06": {"point_group_within_0.04_Å": "-43m", "in_words": "One As has 4 P at 2.47 Å, and lies on a site of In, which in the perfect crystal has 4 neighbours at a mean 2.56 Å. The largest moments, in μB, are 0.15 on P, 0.15 on P, 0.15 on P and 0.15 on P.", "nearest_atoms_Å": ["As 0.00 0.00 0.00", "P -1.43 1.43 1.42", "P 1.42 1.43 -1.43", "P -1.43 -1.43 -1.43", "P 1.43 -1.43 1.43"]}, "Bader_charges_and_volumes_in_HSE06": "As +0.39 e and 22.1 Å³", "elastic_dipole_eV": {"HSE06": [-1.3, -1.3, -1.3, 0.0, 0.0, 0.0], "DD-r²SCAN": [-1.2, -1.2, -1.2, 0.0, 0.0, 0.0], "r²SCAN": [-1.1, -1.1, -1.1, 0.0, 0.0, 0.0]}, "relaxation_volume_Å3": {"HSE06": -3.0, "DD-r²SCAN": -2.8, "r²SCAN": -2.5}, "relaxation_volume_with_the_Fermi_level_at_the_conduction_band_Å3": {"HSE06": 11.2, "DD-r²SCAN": 11.3, "r²SCAN": 11.2}, "slopes_of_the_formation_energy": {"meV_per_%_of_biaxial_strain": {"(0 0 1)": {"HSE06": 12, "DD-r²SCAN": 11, "r²SCAN": 10}}, "meV_per_%_of_strain_under_uniaxial_stress": {"[1 1 0]": {"HSE06": 6, "DD-r²SCAN": 6, "r²SCAN": 5}}}}, {"charge": 0, "net_spin_μB": 0, "structure_in_HSE06": {"point_group_within_0.04_Å": "-43m", "in_words": "One As has 4 P at 2.54 Å, and lies on a site of In, which in the perfect crystal has 4 neighbours at a mean 2.56 Å.", "nearest_atoms_Å": ["As 0.00 0.00 0.00", "P 1.47 -1.47 1.47", "P -1.47 -1.47 -1.47", "P 1.47 1.47 -1.47", "P -1.47 1.47 1.47"]}, "Bader_charges_and_volumes_in_HSE06": "As +0.47 e and 22.8 Å³", "elastic_dipole_eV": {"HSE06": [0.2, 0.2, 0.2, 0.0, 0.0, 0.0], "DD-r²SCAN": [0.3, 0.3, 0.3, 0.0, 0.0, 0.0], "r²SCAN": [0.3, 0.3, 0.3, 0.0, 0.0, 0.0]}, "relaxation_volume_Å3": {"HSE06": 0.5, "DD-r²SCAN": 0.7, "r²SCAN": 0.7}, "slopes_of_the_formation_energy": {"meV_per_%_of_biaxial_strain": {"(0 0 1)": {"HSE06": -2, "DD-r²SCAN": -3, "r²SCAN": -3}}, "meV_per_%_of_strain_under_uniaxial_stress": {"[1 1 0]": {"HSE06": -1, "DD-r²SCAN": -1, "r²SCAN": -1}}}}], "levels": [{"transition": "(+2/+1)", "above_the_valence_band_eV": {"HSE06": 0.62, "DD-r²SCAN": 0.59, "r²SCAN": 0.31}, "growth_of_its_distance_from_the_valence_band_meV_per_GPa": {"HSE06": 13, "DD-r²SCAN": 13, "r²SCAN": 11}, "growth_of_its_distance_from_the_conduction_band_meV_per_GPa": {"HSE06": 76, "DD-r²SCAN": 75, "r²SCAN": 74}}, {"transition": "(+1/0)", "above_the_valence_band_eV": {"HSE06": 0.9, "DD-r²SCAN": 0.93, "r²SCAN": 0.63}, "growth_of_its_distance_from_the_valence_band_meV_per_GPa": {"HSE06": 22, "DD-r²SCAN": 22, "r²SCAN": 20}, "growth_of_its_distance_from_the_conduction_band_meV_per_GPa": {"HSE06": 67, "DD-r²SCAN": 66, "r²SCAN": 65}}], "agreement_of_the_methods": "Each of the defect's volumes and slopes has 3 methods. Of the 12 that aren't close to zero, they agree on every sign, and their range is a median 14% of the largest size. They agree on the order of the charges' volumes.", "series_in_HSE06": {"hydrostatic_pressure": {"volume_change_%": [-1.5, 0.0, 1.5], "pressure_GPa": [1.08, 0.0, -1.0], "band_gap_eV": [1.456, 1.364, 1.272], "charge_+2": {"change_in_formation_energy_meV": [-33, 0, 30], "the_same_at_the_conduction_band_meV": [150, 0, -154], "mean_distance_from_As_to_its_4_nearest_P_Å": [2.36, 2.371, 2.382]}, "charge_+1": {"change_in_formation_energy_meV": [-20, 0, 18], "the_same_at_the_conduction_band_meV": [72, 0, -74], "mean_distance_from_As_to_its_4_nearest_P_Å": [2.455, 2.468, 2.482]}, "charge_0": {"change_in_formation_energy_meV": [3, 0, -4], "mean_distance_from_As_to_its_4_nearest_P_Å": [2.532, 2.545, 2.558]}, "(+2/+1)_above_the_valence_band_eV": [0.636, 0.624, 0.611], "(+1/0)_above_the_valence_band_eV": [0.927, 0.904, 0.882]}, "biaxial_strain_on_(0 0 1)": {"strain_%": [-2.0, -1.0, 0.0, 1.0, 2.0], "stress_GPa": [-2.05, -0.99, 0.0, 0.94, 1.82], "volume_change_per_unit_strain": 0.93, "band_gap_eV": [1.398, 1.384, 1.364, 1.24, 1.119], "rise_of_the_valence_top_beyond_its_mean_slope_meV": [75, 36, 0, 66, 127], "what_spin–orbit_coupling_would_add_to_that_rise_meV": [-3, -2, 0, -21, -28], "charge_+2": {"change_in_formation_energy_meV": [103, 50, 0, 149, 286], "the_same_at_the_conduction_band_meV": [170, 89, 0, -99, -205], "mean_distance_from_As_to_its_4_nearest_P_Å": [2.357, 2.364, 2.371, 2.378, 2.385]}, "charge_+1": {"change_in_formation_energy_meV": [40, 21, 0, 75, 141], "the_same_at_the_conduction_band_meV": [73, 41, 0, -49, -104], "mean_distance_from_As_to_its_4_nearest_P_Å": [2.451, 2.46, 2.468, 2.477, 2.486]}, "charge_0": {"change_in_formation_energy_meV": [-15, -2, 0, -6, -19], "mean_distance_from_As_to_its_4_nearest_P_Å": [2.527, 2.536, 2.545, 2.553, 2.562]}, "(+2/+1)_above_the_valence_band_eV": [0.56, 0.595, 0.624, 0.549, 0.479], "(+1/0)_above_the_valence_band_eV": [0.85, 0.881, 0.904, 0.823, 0.744]}, "uniaxial_stress_along_[1 1 0]": {"strain_%": [-1.0, 0.0, 1.0], "stress_GPa": [-0.97, 0.0, 0.94], "volume_change_per_unit_strain": 0.46, "band_gap_eV": [1.339, 1.364, 1.302], "rise_of_the_valence_top_beyond_its_mean_slope_meV": [51, 0, 32], "what_spin–orbit_coupling_would_add_to_that_rise_meV": [-18, 0, -8], "charge_+2": {"change_in_formation_energy_meV": [92, 0, 73], "the_same_at_the_conduction_band_meV": [42, 0, -51], "mean_distance_from_As_to_its_4_nearest_P_Å": [2.368, 2.371, 2.375]}, "charge_+1": {"change_in_formation_energy_meV": [41, 0, 33], "the_same_at_the_conduction_band_meV": [16, 0, -30], "mean_distance_from_As_to_its_4_nearest_P_Å": [2.465, 2.468, 2.472]}, "charge_0": {"change_in_formation_energy_meV": [-8, 0, -12], "mean_distance_from_As_to_its_4_nearest_P_Å": [2.54, 2.545, 2.548]}, "(+2/+1)_above_the_valence_band_eV": [0.572, 0.624, 0.583], "(+1/0)_above_the_valence_band_eV": [0.855, 0.904, 0.859]}}, "run_times": ["HSE06 relaxation and search for lower states of the perfect supercell, in the DFT code (256 atoms): 72 s on one H200.", "HSE06 relaxation and search for lower states, in the DFT code (256 atoms): 83 s on one H100.", "HSE06 relaxations and searches for lower states under strain of the perfect supercell, in the DFT code, 3 runs (256 atoms): 112 to 225 s each on one H200.", "HSE06 relaxations and searches for lower states under strain, in the DFT code, 3 runs (256 atoms): 528 to 566 s each on one H200.", "HSE06 relaxation and search for lower states, in the DFT code, 2 runs (256 atoms): 81 to 126 s each on one H200.", "DD-r²SCAN relaxation and search for lower states of the perfect supercell, in the DFT code (256 atoms): 83 s on one H200.", "DD-r²SCAN relaxation and search for lower states, in the DFT code, 3 runs (256 atoms): 101 to 160 s each on one H200.", "r²SCAN relaxation and search for lower states of the perfect supercell, in the DFT code (256 atoms): 167 s on 32 vCPUs (AMD EPYC).", "r²SCAN relaxation and search for lower states, in the DFT code, 3 runs (256 atoms): 312 to 656 s each on 32 vCPUs (AMD EPYC)."]}